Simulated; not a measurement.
{"film": "amorphous In–Ga–Zn oxide (In:Ga:Zn = 3:1:2)", "defect": "an added N₂ molecule", "series": "N₂ molecules in amorphous In–Ga–Zn oxide (In:Ga:Zn = 3:1:2), from site to site", "method": "Plane-wave PAW DFT in our DFT code, at the one k-point (¼, ¼, ¼) and at the film's own fixed lattice. r²SCAN found the structures, with the middle of a smooth cutoff at 330 eV in the searches and then at 540 eV. HSE06, DD-PBE0 and HISS are single points at those structures, at 510 eV. DD-PBE0 has 1/ε∞ = 0.26 of exact exchange, by the film's calculated ε∞, and HISS is a double range-separated hybrid. An even number of electrons was relaxed without spin, and then tested for a lower magnetic state in r²SCAN, but not in the hybrids. \"HSE06, relaxed\" is no single point, but has each structure converged again in HSE06. At each charge DFT relaxed starting structures about the site. Where a first round of those gave a form of the wanted sort, with an even number of electrons, a learned potential proposed more. The lowest form of that sort was taken, which needn't be the lowest in the cell. Where hops were searched, it then settled, step by step, into any lower minimum that it reaches with its charge kept, either over less than 0.2 eV or, if that minimum is no hop away, by a way no higher than its lowest hop. The film wasn't annealed about it. Only whole, neutral N₂ was searched. The first starts lay within about 3.5 Å of the chosen O, and were followed wherever they relaxed to. No dispersion correction was added, which would lower a molecule's energy in the film. Its turning and rattling are treated as harmonic vibrations, which is crude in a wide void. A formation energy counts from the free molecule at rest. The edges are from a 2×2×2 mesh through Γ. Electrons that spread over more than a quarter of the atoms are the band's, and give no value. Atoms' charges and spins, lengths and harmonic wavenumbers are r²SCAN's, the last with all but the defect's own atoms held. A free energy adds the ideal gases, those atoms' modes and an O₂'s spin states, less the chosen O's three modes for each O of the film that those atoms include or replace, and no other change in the film's vibrations or edges. To see whether the glass itself had relaxed, each of r²SCAN's forms was undone and relaxed, which can miss a gain. A form one hop away wasn't, and may include one. It's the end of a hop that was recorded, and others may end lower. In, Ga and Zn count as bonded to O, F or N within 2.65, 2.35 and 2.5 Å, and to Cl within 0.35 more. Two anions are bonded within 2.1 Å, or 2.3 with Cl. A metal's count of O leaves out an added O₂. Its bond to O is broken or made if it passes that length by 0.15 Å on both sides. Coordinates are in Å from the middle of the defect's anions, or from the O that has most of a lone hole, as are a form's distances to the chosen site and to other forms. The film's change leaves out any atom that is added or taken out, with its bonds.", "film's_making": "The film is modelled by 7 cubic, periodic and stoichiometric cells of 168 atoms, with no surface and no hydrogen of their own. A learned potential cooled each from a melt, at 10 K/ps from 1,900 to 700 K, at no pressure. 1 more of this film's cells was dropped for beginning to crystallise. r²SCAN relaxed the cells to zero pressure, though a cube keeps a shear stress of about 1 GPa, and aged them: it put a vacancy (neutral, and +2) or a proton at each O, or a hydride beside each metal atom, relaxed, undid that and relaxed again, and kept any form that was over 0.04 eV lower with no O–O or metal–metal bond. A wider search can still find lower ones. A sputtered or ALD film isn't made so, and its structure may differ.", "known_errors": "At 30 sites of ten such defects in three compositions, r²SCAN's search was repeated with up to twice the starts and other random shakes. Of their 55 forms, 51 kept their energy within 0.05 eV. The other four differed by 0.3 to 0.5 eV (20 to 35% of r²SCAN's mean gap), two each way, so a search can miss a lower form. In cells four times as large, relaxed again in r²SCAN at the lower cutoff and with no new search, 55 formation energies moved by 0.13 eV, and 39 levels by 0.12 (root mean squares; both about 9% of that gap). Those of charged added O, of two holes and of two trapped electrons moved by up to 0.5. At the same structures, 16 r²SCAN levels differed in VASP by 0.04 eV, and 47 formation energies by 0.08 (root mean squares; 3 and 6% of that gap).", "lab_check": "No energy or level of this defect in an amorphous film was compared with a measurement, so those and their trends with composition are unchecked.", "cell": {"atoms": "In36 Ga12 Zn24 O96", "side_Å": 12.97, "film's_density_g/cm³": 6.19}, "site": "cell 1, site 106, an O that was chosen beside its cell's widest void", "cell's_gap_eV": {"r²SCAN": 0.98, "HSE06": 2.08, "DD-PBE0": 2.86, "HISS": 2.97, "HSE06, relaxed": 2.13}, "charges": [{"charge": "0", "starting_structures": "27", "it_is": "an N₂ molecule", "bonds": ["N–N at 1.095 Å"], "its_anions": [{"atom": "N", "its_metals_(and_how_many_O_each_has)": "In at 2.56 Å (6 O)", "Bader_charge_e": -0.04}, {"atom": "N", "its_metals_(and_how_many_O_each_has)": "none", "Bader_charge_e": -0.07}], "from_the_chosen_site_Å": 2.46, "film's_change": {"furthest_move": "O by 0.17 Å"}, "atoms_within_3.5_Å_xyz": "N 0.28 0.42 0.20; N -0.28 -0.42 -0.20; O 0.17 -0.48 2.56; O -1.64 1.29 -1.80; O 1.54 0.84 -2.15; O -2.74 -0.31 0.56; O 1.29 -2.51 0.58; In 2.60 1.30 -0.44; Ga 1.69 -1.40 1.98; In -1.74 -1.30 2.10; O 2.82 -0.04 1.37; In -1.50 -0.58 -2.70; O -1.35 2.58 1.21; O -0.07 -2.18 -2.29; In 0.07 2.49 -2.15; In -2.83 1.73 0.04; O 1.06 3.13 -0.43; In -0.27 -3.33 -0.50", "its_own_atoms'_wavenumbers_cm⁻¹": [2365, 287, 274, 221, 207, 115], "formation_energy_eV": {"r²SCAN": 1.1, "HSE06": 1.49, "DD-PBE0": 1.47, "HISS": 1.32, "HSE06, relaxed": 1.49}, "to_add_for_a_free_energy_eV": {"against": "1 bar of N₂", "100 °C": 0.62}}], "note_on_the_runs": "A run of rough relaxations has up to four, with the time of all and the steps of the longest.", "run_times": ["rough r²SCAN relaxations of a search, in our DFT code, 8 runs (168 to 170 atoms): 68 to 1,790 s each on 4 vCPUs (AMD EPYC, Intel Xeon).", "relaxations with a learned potential, and not DFT (170 atoms): 9 s on one shared H100.", "r²SCAN relaxation and single point, in our DFT code (170 atoms): 271 s on 8 vCPUs (Intel Xeon).", "single points in HSE06, DD-PBE0, HISS, with the search for lower states, in our DFT code (170 atoms): 51 s on one H100.", "HSE06 relaxation and single point, in our DFT code (170 atoms): 29 s on one H100.", "r²SCAN force constants by finite differences, in our DFT code, 2 runs (168 to 170 atoms): 467 to 576 s each on 8 vCPUs (Intel Xeon).", "the molecule N₂ in each method, with its modes, in our DFT code (2 atoms): 130 s on 8 vCPUs (AMD EPYC).", "rough r²SCAN relaxations of a search, in our DFT code (168 atoms): 13 s on one H200.", "r²SCAN relaxation and single point, in our DFT code (168 atoms): 13 s on one H200.", "single points in HSE06, DD-PBE0, HISS, with the search for lower states, in our DFT code (168 atoms): 37 s on one H200.", "HSE06 relaxation and single point, in our DFT code (168 atoms): 23 s on one H200.", "single points in r²SCAN, HSE06, DD-PBE0, HISS, with the search for lower states, in our DFT code (168 atoms): 118 s on one H200.", "single points in HSE06, with the search for lower states, in our DFT code (168 atoms): 37 s on one H200."]}